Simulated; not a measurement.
{"material": "R-3c Ga₂O₃(0001) on Cmcm Ca₃VN₃(010)", "family": "junctions of semiconductors and insulators", "design": {"substrate": "Ca3VN3", "film": "Ga2O3 R-3c", "fit": 1}, "method": "One abrupt interface between two stoichiometric slabs in vacuum, at 0 K, with the film strained to the substrate. Indices are on the axes of each space group's standard setting. Each crystal was relaxed beforehand in r²SCAN+rVV10 in VASP. The learned potential PET-MAD ranked its faces and endings, and with D3 chose the arrangement, and but for magnetic metals and some other magnets set the film's thinning and inner displacements and each slab's far face, which DFT holds as they are. r²SCAN+rVV10 in our DFT code (PAW, 480 eV, dipole correction) relaxed up to 6 Å on each side of the interface, and the same atoms of each slab alone, for up to three pairs of endings. The values are those of the pair with the highest work of separation less the cost of its two cuts, which is the potential's less what the bare slabs gain in DFT. Band edges are those of the unstrained bulk crystals in HSE06, plus any spin–orbit shift from r²SCAN in VASP, lined up by the atoms' potentials in each slab's middle, and followed to the interface along any field there.", "check_against_measurements": {"summary": "The valence offsets were compared with published measurements on 103 pairs, whatever face was measured, and the conduction offsets on 40, many of them derived from measured gaps. They were 0.91 and 0.93 eV off (root mean square). Half of the valence offsets were within 0.38 eV, but 19 missed by over 1 eV, and the worst by 3.9 eV. Sorted afterwards, those with a face that is said to be made neutral by a partly filled plane, or with a warning of a field, did no better than predicting no change, and those with a gap of over 6 eV were about 1.2 eV off. The work and the dipole are unchecked. About a fifth of the library was added after this comparison: most of its magnets, ordered alloys and semimetals, every crystal of over 24 atoms, and those with Pr, Nd or a noble gas.", "properties": {"valence offset": {"bar": "missed, with a mean error in a change of 0.92 eV, against a bar of 0.35 and 1.76 for predicting no change", "least_change_taken_as_resolved": "0.95 eV"}, "conduction offset": {"bar": "missed, with a mean error in a change of 0.70 eV, against a bar of 0.35 and 1.42 for predicting no change", "least_change_taken_as_resolved": "0.95 eV"}}}, "known_limit": "Our DFT code often warns that a k-mesh, which is shifted off Γ, lacks the crystal's symmetry. For 107 bulk crystals with that warning, the HSE06 gaps were within 0.1 eV of VASP's. Its effect on the slabs is untested.", "warnings": ["Nothing tests how far the two crystals would react in time, or whether this interface could be grown. Other faces, endings or oxygen contents can give very different values."], "substrate": {"formula": "Ca3VN3", "space_group": "Cmcm", "lattice_lengths_A": [8.495, 10.317, 5.046], "face": "(010)", "cells_in_the_ending": 1, "outer_planes_before_relaxing": "Ca₃N₃, V at 0.9 Å, V at 2.0 Å, Ca₃N₃ at 2.8 Å", "on_the_relaxed_bare_face": "each element's outermost atom lies at a depth of 0.0 Å for Ca, 0.3 Å for N and 1.0 Å for V", "hse06_gap_eV": 1.91, "r2scan_rvv10_gap_without_spin_orbit_coupling_eV": 1.05, "spin_orbit_coupling_included": false, "bare_ionisation_energy_eV": 2.88, "bare_electron_affinity_eV": 0.97}, "film": {"formula": "Ga2O3", "space_group": "R-3c", "lattice_lengths_A": [4.985, 4.985, 13.421], "face": "(0001)", "cells_in_the_ending": 1, "outer_planes_before_relaxing": "Ga, O₃ at 0.8 Å, Ga at 1.6 Å, Ga at 2.2 Å", "on_the_relaxed_bare_face": "each element's outermost atom lies at a depth of 0.0 Å for Ga and 0.1 Å for O", "note": "The lattice lengths are the unstrained crystal's, and the bare levels the strained film's.", "hse06_gap_eV": 4.63, "r2scan_rvv10_gap_without_spin_orbit_coupling_eV": 3.53, "spin_orbit_coupling_included": true, "bare_ionisation_energy_eV": 7.93, "bare_electron_affinity_eV": 3.29}, "fit": "2 cells of Ga₂O₃(0001) on 1 of Ca₃VN₃(010), with [1-210] along [001], in 42.9 Å² and 150 atoms; the film is strained by +1.2% and −1.6% in the plane and +0.2% along its normal", "values": {"valence_offset_eV": -3.29, "conduction_offset_eV": -0.56, "work_of_separation_J_per_m2": 2.46, "shortest_distance_across_A": 1.94, "interface_dipole_eV": 1.76, "alignment": "staggered (type II), with the lower conduction edge in Ga₂O₃ and the higher valence edge in Ca₃VN₃"}, "standard_errors": {}, "definitions": {"valence_offset_eV": "The film's valence edge less the substrate's.", "conduction_offset_eV": "The film's conduction edge less the substrate's.", "work_of_separation_J_per_m2": "The energy to part the interface into two relaxed slabs, with the film still strained.", "shortest_distance_across_A": "The shortest distance between an atom of the substrate and one of the film.", "interface_dipole_eV": "How far joining raises the film's levels against the substrate's, from where a common vacuum level puts them."}, "search": ["the learned potential PET-MAD, with D3's dispersion, relaxed 32 placings, and has a work of separation of 2.60 J/m² for this one", "Ca₃VN₃ ends, before relaxing and in one cell of its face, in Ca₃N₃, V at 0.9 Å, V at 2.0 Å, Ca₃N₃ at 2.8 Å", "Ga₂O₃ ends, before relaxing and in one cell of its face, in Ga, O₃ at 0.8 Å, Ga at 1.6 Å, Ga at 2.2 Å"], "other_endings": [], "bonding": "shortest distance across 1.94 Å (Ga–N, the film's atom first); contacts within 1.17 times their covalent radii and 0.7 Å of both atoms' shortest: Ga–N 4.7 per nm² at 1.94–1.95 Å, O–Ca 16.3 per nm² at 2.29–2.69 Å, Ga–Ca 2.3 per nm² at 3.13 Å", "structure": {"cell_A": [[5.046, 0.0, 0.0], [0.0, 8.495, 0.0], [0.0, 0.0, 56.0]], "symbols": "Ca Ca Ca N N N V V N N N Ca Ca Ca Ca Ca Ca N N N V V N N N Ca Ca Ca Ca Ca Ca N N N V V N N N Ca Ca Ca Ca Ca Ca N N N V V N N N Ca Ca Ca Ca Ca Ca N N N V V N N N Ca Ca Ca Ga O O O Ga Ga O O O Ga Ga O O O Ga Ga O O O Ga Ga O O O Ga Ga O O O Ga Ga O O O Ga Ga O O O Ga Ga O O O Ga Ga O O O Ga Ga O O O Ga Ga O O O Ga Ga O O O Ga Ga O O O Ga Ga O O O Ga Ga O O O Ga", "substrate_atoms": 70, "positions_from_the_learned_potential_A": [[1.26, 4.25, 7.12], [3.78, 1.92, 7.41], [3.79, 6.57, 7.41], [1.25, 6.8, 7.49], [1.26, 1.68, 7.49], [3.78, 4.24, 7.47], [1.27, 8.49, 8.14], [3.79, 4.24, 9.26], [1.26, 8.49, 9.95], [3.78, 5.91, 9.97], [3.78, 2.59, 9.97], [1.26, 2.42, 10.04], [1.26, 6.07, 10.04], [3.79, 8.49, 10.13], [1.26, 0.0, 12.34], [3.78, 6.06, 12.42], [3.78, 2.43, 12.42], [1.26, 2.6, 12.51], [1.26, 5.89, 12.51], [3.78, 0.0, 12.53], [1.26, 4.25, 13.26], [3.78, 0.0, 14.35], [1.26, 4.25, 15.07], [3.78, 1.64, 15.1], [3.78, 6.85, 15.1], [1.26, 6.68, 15.19], [1.26, 1.82, 15.19], [3.78, 4.25, 15.26], [1.26, 4.25, 17.5], [3.78, 1.82, 17.57], [3.78, 6.68, 17.57], [1.26, 6.85, 17.67], [1.26, 1.64, 17.67], [3.78, 4.25, 17.69], [1.26, 0.0, 18.42], [3.78, 4.25, 19.51], [1.26, 0.0, 20.23], [3.78, 5.89, 20.26], [3.78, 2.6, 20.26], [1.26, 2.43, 20.35], [1.26, 6.06, 20.35], [3.78, 0.0, 20.42], [1.26, 0.0, 22.66], [3.78, 6.06, 22.73], [3.78, 2.43, 22.73], [1.26, 2.6, 22.82], [1.26, 5.89, 22.82], [3.78, 0.0, 22.85], [1.26, 4.25, 23.58], [3.78, 0.0, 24.66], [1.26, 4.25, 25.39], [3.78, 1.64, 25.42], [3.78, 6.85, 25.42], [1.26, 6.68, 25.51], [1.26, 1.82, 25.51], [3.78, 4.25, 25.58], [1.27, 4.29, 27.83], [3.79, 1.82, 27.92], [3.78, 6.73, 27.88], [1.25, 6.92, 27.91], [1.27, 1.59, 28.06], [3.79, 4.25, 27.87], [1.25, 8.45, 28.81], [3.8, 4.35, 29.65], [1.22, 8.37, 30.65], [3.73, 5.96, 30.26], [3.77, 2.8, 30.57], [1.31, 2.33, 30.92], [1.24, 5.88, 30.94], [3.76, 8.48, 31.0], [1.42, 8.05, 48.88], [3.18, 7.99, 48.74], [0.44, 6.58, 48.74], [0.55, 1.09, 48.73], [3.92, 0.98, 47.84], [3.92, 6.63, 47.49], [4.68, 8.14, 46.48], [2.35, 0.97, 46.5], [4.69, 2.28, 46.49], [1.38, 8.05, 45.63], [3.92, 0.95, 45.07], [0.62, 0.83, 44.24], [2.92, 8.04, 44.24], [0.62, 6.74, 44.23], [3.92, 6.63, 43.41], [1.38, 8.03, 42.83], [2.15, 1.08, 41.99], [2.38, 6.62, 42.0], [4.67, 7.91, 42.0], [3.9, 0.97, 41.17], [3.92, 6.61, 40.58], [3.15, 2.25, 39.76], [0.39, 0.96, 39.75], [3.15, 8.16, 39.75], [1.39, 8.05, 38.93], [3.9, 0.95, 38.34], [2.15, 6.73, 37.48], [4.91, 8.04, 37.48], [2.16, 0.82, 37.49], [3.9, 6.64, 36.69], [1.4, 7.98, 36.1], [3.13, 7.91, 35.24], [0.4, 6.57, 35.22], [0.65, 1.03, 35.24], [3.96, 0.95, 34.35], [3.87, 6.51, 33.91], [4.6, 8.04, 33.05], [2.42, 1.09, 32.94], [4.89, 2.18, 33.0], [1.31, 8.18, 32.62], [3.94, 3.8, 48.88], [0.66, 3.74, 48.74], [2.97, 2.33, 48.74], [3.07, 5.34, 48.73], [1.4, 5.22, 47.84], [1.39, 2.38, 47.49], [2.16, 3.89, 46.48], [4.87, 5.22, 46.5], [2.17, 6.53, 46.49], [3.9, 3.81, 45.63], [1.39, 5.2, 45.07], [3.15, 5.08, 44.24], [0.39, 3.79, 44.24], [3.15, 2.5, 44.23], [1.39, 2.38, 43.41], [3.9, 3.78, 42.83], [4.67, 5.33, 41.99], [4.9, 2.37, 42.0], [2.15, 3.66, 42.0], [1.38, 5.21, 41.17], [1.39, 2.36, 40.58], [0.62, 6.5, 39.76], [2.92, 5.2, 39.75], [0.62, 3.91, 39.75], [3.92, 3.8, 38.93], [1.38, 5.19, 38.34], [4.67, 2.49, 37.48], [2.38, 3.79, 37.49], [4.67, 5.08, 37.48], [1.37, 2.37, 36.75], [3.92, 3.78, 36.1], [0.64, 3.68, 35.27], [2.99, 2.36, 35.22], [3.09, 5.27, 35.19], [1.35, 5.19, 34.26], [1.44, 2.4, 34.01], [2.11, 3.83, 32.86], [4.85, 5.16, 32.94], [2.16, 6.57, 32.97], [3.89, 3.64, 32.36]], "relaxed_positions_A": [[1.26, 4.25, 7.12], [3.78, 1.92, 7.41], [3.79, 6.57, 7.41], [1.25, 6.8, 7.49], [1.26, 1.68, 7.49], [3.78, 4.24, 7.47], [1.27, 8.49, 8.14], [3.79, 4.24, 9.26], [1.26, 8.49, 9.95], [3.78, 5.91, 9.97], [3.78, 2.59, 9.97], [1.26, 2.42, 10.04], [1.26, 6.07, 10.04], [3.79, 8.49, 10.13], [1.26, 0.0, 12.34], [3.78, 6.06, 12.42], [3.78, 2.43, 12.42], [1.26, 2.6, 12.51], [1.26, 5.89, 12.51], [3.78, 0.0, 12.53], [1.26, 4.25, 13.26], [3.78, 0.0, 14.35], [1.26, 4.25, 15.07], [3.78, 1.64, 15.1], [3.78, 6.85, 15.1], [1.26, 6.68, 15.19], [1.26, 1.82, 15.19], [3.78, 4.25, 15.26], [1.26, 4.25, 17.5], [3.78, 1.82, 17.57], [3.78, 6.68, 17.57], [1.26, 6.85, 17.67], [1.26, 1.64, 17.67], [3.78, 4.25, 17.69], [1.26, 0.0, 18.42], [3.78, 4.25, 19.51], [1.26, 0.0, 20.23], [3.78, 5.89, 20.26], [3.78, 2.6, 20.26], [1.26, 2.43, 20.35], [1.26, 6.06, 20.35], [3.78, 0.0, 20.42], [1.26, 0.0, 22.66], [3.78, 6.06, 22.73], [3.78, 2.43, 22.73], [1.26, 2.6, 22.82], [1.26, 5.89, 22.82], [3.78, 0.0, 22.85], [1.26, 4.25, 23.58], [3.78, 0.0, 24.66], [1.26, 4.25, 25.39], [3.78, 1.64, 25.42], [3.78, 6.85, 25.42], [1.26, 6.68, 25.51], [1.26, 1.82, 25.51], [3.78, 4.25, 25.58], [1.27, 4.27, 27.83], [3.79, 1.81, 27.9], [3.78, 6.75, 27.88], [1.26, 6.94, 27.93], [1.27, 1.6, 28.09], [3.8, 4.25, 27.89], [1.25, 8.46, 28.84], [3.8, 4.36, 29.67], [1.23, 8.37, 30.7], [3.73, 5.98, 30.29], [3.75, 2.81, 30.63], [1.31, 2.33, 30.92], [1.26, 5.88, 30.91], [3.77, 8.43, 31.0], [1.41, 8.03, 48.89], [3.18, 7.97, 48.76], [0.44, 6.56, 48.76], [0.54, 1.07, 48.75], [3.92, 0.96, 47.86], [3.91, 6.61, 47.51], [4.67, 8.12, 46.5], [2.34, 0.95, 46.52], [4.68, 2.26, 46.51], [1.37, 8.04, 45.65], [3.91, 0.93, 45.09], [0.62, 0.81, 44.26], [2.91, 8.02, 44.25], [0.62, 6.72, 44.25], [3.91, 6.61, 43.43], [1.37, 8.01, 42.84], [2.14, 1.06, 42.01], [2.37, 6.6, 42.01], [4.67, 7.89, 42.02], [3.9, 0.95, 41.18], [3.91, 6.59, 40.6], [3.14, 2.23, 39.77], [0.39, 0.94, 39.77], [3.14, 8.14, 39.77], [1.39, 8.03, 38.94], [3.9, 0.93, 38.36], [2.15, 6.72, 37.52], [4.9, 8.01, 37.53], [2.15, 0.81, 37.55], [3.9, 6.62, 36.7], [1.39, 7.96, 36.12], [3.14, 7.9, 35.29], [0.39, 6.55, 35.28], [0.63, 1.02, 35.31], [3.94, 0.93, 34.36], [3.86, 6.49, 33.93], [4.59, 8.02, 33.1], [2.4, 1.06, 33.03], [4.87, 2.17, 33.08], [1.3, 8.16, 32.63], [3.93, 3.78, 48.89], [0.65, 3.72, 48.76], [2.96, 2.31, 48.76], [3.06, 5.32, 48.75], [1.39, 5.2, 47.86], [1.39, 2.36, 47.51], [2.15, 3.87, 46.5], [4.86, 5.2, 46.52], [2.16, 6.51, 46.51], [3.9, 3.79, 45.65], [1.39, 5.18, 45.09], [3.14, 5.06, 44.26], [0.39, 3.77, 44.25], [3.14, 2.48, 44.25], [1.39, 2.36, 43.43], [3.9, 3.76, 42.84], [4.67, 5.31, 42.01], [4.9, 2.35, 42.01], [2.14, 3.65, 42.02], [1.37, 5.19, 41.18], [1.39, 2.34, 40.6], [0.62, 6.48, 39.77], [2.91, 5.18, 39.77], [0.62, 3.89, 39.77], [3.91, 3.78, 38.94], [1.37, 5.17, 38.36], [4.67, 2.48, 37.54], [2.38, 3.77, 37.54], [4.66, 5.06, 37.53], [1.37, 2.35, 36.77], [3.92, 3.77, 36.11], [0.64, 3.66, 35.33], [2.97, 2.33, 35.3], [3.09, 5.27, 35.25], [1.34, 5.17, 34.27], [1.43, 2.38, 34.05], [2.11, 3.82, 32.96], [4.83, 5.14, 33.01], [2.15, 6.55, 33.03], [3.88, 3.62, 32.4]], "largest_force_eV_per_A": 0.051}, "run_times": ["structure search with the learned potential PET-MAD and D3 (150 atoms): 274 s on 16 vCPUs (AMD EPYC).", "r²SCAN+rVV10 potentials and edges of a bulk crystal in our DFT code, 2 runs (10 to 14 atoms): 5 s each on 16 vCPUs (AMD EPYC).", "HSE06 band edges of a bulk crystal in our DFT code, 2 runs (10 to 14 atoms): 7 to 10 s each on 16 vCPUs (AMD EPYC).", "r²SCAN+rVV10 relaxation of a slab in our DFT code, 3 runs (70 to 150 atoms): 105 to 1,240 s each on 16 vCPUs (AMD EPYC, Intel Xeon).", "r²SCAN+rVV10 single point of a slab in our DFT code, 3 runs (70 to 150 atoms): 42 to 476 s each on 16 vCPUs (AMD EPYC, Intel Xeon)."]}